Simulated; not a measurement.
{"property": "local vibrational modes of a defect", "host": "wurtzite GaN", "formula": "GaN", "defect": "B on a site of Ga paired with O on a site of N", "symbol": "B_Ga–O_N", "charge": "+1", "space_group_of_the_host": "P6_3mc", "series": ["Local modes of B on a site of Ga paired with another defect, in wurtzite GaN", "Local modes of B_Ga–O_N in wurtzite GaN, by charge", "Local modes of B_Ga–O_N(+1) across hosts"], "method": "Every value is calculated by DFT, and not measured, in the plane-wave PAW program VASP 6.6.1, and is in the meta-GGA r²SCAN unless it's under another method's name. The cell has 72 sites, on the lattice of r²SCAN in our DFT code, with one mean-value k-point, a cutoff of 500 eV and the PAW files B_GW, Ga_d_GW, N_GW_new and O_GW_new. Its charge has a uniform background, and its forces no correction for that. Each run began with a rough one in PBEsol, from neutral atoms, whose mismatch in charge can set off a BRMIX warning there. The form and spin that it starts from were the lowest at this charge in HSE06, in a search of many sites, shapes and spins in our DFT code, on an earlier build, in which this charge is stable for some Fermi levels. That leaves out states whose carrier spreads into the host's bands. Such a search misses a lower form in about 4% of cases. r²SCAN relaxed that start, and moved each light atom (B#2 and O#1) by ±0.02 Å along three axes. The other force constants began as the perfect supercell's in r²SCAN, with guessed springs for new bonds. Those that a local mode needs were then calculated, by further moves along it, until at least 95% of it lay along calculated moves. That analysis is by our own code. To compare methods, the screened hybrid HSE06 and the GGAs PBEsol and RPBE were each set to relax the defect in that cell, and to move it there along the highest of those modes, up to three (only the highest of a degenerate set), allowing for a small change in their shape. All keep that one lattice. Each method's own would change its values. There is no dispersion term, spin–orbit coupling, temperature or zero-point expansion of the lattice.", "lab_check": "For modes of heavier atoms, r²SCAN passed a check against 45 measured lines in semiconductors, with none in an oxide. It found no mode for one. Its harmonic values of the rest were 2.0% off on average and 9% at worst, and its changes between defects in one host were 8% off, with the right sign in 269 of the 270 that were over 3%. HSE06 was about 2% off, and PBEsol and RPBE 3 to 4% too low. Over both H and heavier atoms, 45 isotope shifts were 4.6% off. Most of the measured lines were read in abstracts, reviews and tables, and no mode in a gap of the host's bands was among them.", "known_error": "In 95 defects in oxides, nitrides and other crystals with wide gaps, a cell of about twice this size changed local modes by 0.5% on average and 2.6% at most, but for one that relaxed otherwise. A 2×2×2 k-mesh changed those of about 120 defects by 0.2% on average and 3% at most. Harder PAW files at 950 eV changed 115 defects' modes by 0.5% on average and 7% at most. Moving every atom changed three defects' by at most 0.2%. A mode near a band's edge can count as local in one cell and not in another, and one can be missed if it's weakly localised, above all in a gap, or if it lies mostly on a displaced neighbour. Under 1,000 cm⁻¹ HSE06's values, which come from its forces, are now and then rough. ", "definitions": "A local mode here lies outside the perfect crystal's phonon bands (over 1% above their top, or in a gap and 2.5% clear of them), and has at least 30% of its kinetic energy on the light atoms and their neighbours. The defect's other atoms may have modes of their own, which are given apart, and only where they were calculated and lie over 2% above the bands. The point group is that of the atoms within about 3 Å of the defect, to 0.05 Å. Modes that it makes degenerate are given as one, at their mean, since the cell's shape and its k-points can split them, and can lower the point group too. Wavenumbers are harmonic unless they're called anharmonic, and are for each element's commonest isotope. Whether a mode shows in infrared absorption or Raman scattering isn't calculated. A light atom's force constants and own wavenumbers are with every other atom held, along its three principal axes, and aren't lines of a spectrum. Its quartiles are those of the wavenumbers among which its kinetic energy along that axis is shared once all atoms move. Inside the host's bands these are rough, since they rest mostly on the perfect crystal's force constants, and are no sharp lines. A small v is a vacancy.", "structure_in_r²SCAN": {"shape": "One O lies on a 4-fold site of N, with 3 Ga at 1.93 Å. One B lies 0.50 Å from a 4-fold site of Ga, with 3 N at 1.53 to 1.54 Å. Those two atoms are 2.65 Å apart.", "point_group": "Cs", "atoms_Å": {"O#1": "0.000 0.000 0.000", "B#2": "0.005 -2.498 0.877", "N#3": "-1.317 -2.869 0.202", "N#4": "1.325 -2.874 0.202", "N#5": "0.007 -2.134 2.370", "Ga#6": "-1.621 0.770 0.700", "Ga#7": "1.619 0.777 0.698", "Ga#8": "-0.003 -0.157 -1.927"}, "largest_force_left_eV/Å": 0.004}, "electrons_in_r²SCAN": {"net_spin_μB": 0, "least_gap_within_one_spin_at_the_k_point_eV": 3.5, "energies_of_other_net_spins_above_it_unrelaxed_eV": {"2 μB": 3.45}}, "top_of_the_host's_phonon_bands_in_r²SCAN": "742 cm⁻¹, from the force constants of a perfect cell of 156 sites. Those lack the long-range field of the longest longitudinal optical waves, which may lie higher, or in a gap. Without that field a gap among the optical bands can also close, and a mode in it then isn't listed.", "local_modes": [{"r²SCAN_wavenumber_cm⁻¹": 929, "degeneracy": 1, "lies": "25% above the host's phonon bands", "shares_of_its_kinetic_energy": {"B#2": 0.68, "N#4": 0.13, "N#3": 0.12, "N#5": 0.02}, "moves_for_a_longest_of_1": {"B#2": "-1.00 0.00 0.01", "N#3": "0.36 0.02 0.12", "N#4": "0.36 -0.02 -0.12", "N#5": "0.16 0.00 0.00"}, "changes_of_bonds_with_those_moves": {"B#2–N#4": 1.24, "B#2–N#3": -1.22}, "direction_of_B#2's_move": "89° from the c axis", "isotopes_in_r²SCAN": [{"change": "¹⁰B in place of ¹¹B at B#2", "wavenumber_cm⁻¹": 960, "shift_cm⁻¹": 31.1}], "by_method_cm⁻¹": {"r²SCAN": 929, "HSE06": 951, "PBEsol": 933, "RPBE": 947}, "methods'_range_as_%_of_their_mean": 2.4}, {"r²SCAN_wavenumber_cm⁻¹": 909, "degeneracy": 1, "lies": "22% above the host's phonon bands", "shares_of_its_kinetic_energy": {"B#2": 0.67, "N#5": 0.11, "N#3": 0.08, "N#4": 0.08}, "moves_for_a_longest_of_1": {"B#2": "-0.01 -0.32 -0.95", "N#3": "0.15 0.07 0.26", "N#4": "-0.14 0.08 0.26", "N#5": "0.00 0.10 0.35"}, "changes_of_bonds_with_those_moves": {"B#2–N#4": -0.74, "B#2–N#3": -0.76, "B#2–N#5": 1.36}, "direction_of_B#2's_move": "19° from the c axis", "isotopes_in_r²SCAN": [{"change": "¹⁰B in place of ¹¹B at B#2", "wavenumber_cm⁻¹": 939, "shift_cm⁻¹": 30.2}], "by_method_cm⁻¹": {"r²SCAN": 909, "HSE06": 930, "PBEsol": 912, "RPBE": 927}, "methods'_range_as_%_of_their_mean": 2.3}, {"r²SCAN_wavenumber_cm⁻¹": 802, "degeneracy": 1, "lies": "8% above the host's phonon bands", "motion": "It's mostly a motion of other atoms, with under a tenth of its kinetic energy on B#2 and O#1.", "shares_of_its_kinetic_energy": {"N#5": 0.33, "N#4": 0.3, "N#3": 0.3}, "moves_for_a_longest_of_1": {"O#1": "0.00 0.06 -0.01", "B#2": "0.00 -0.04 -0.13", "N#3": "-0.84 -0.12 -0.43", "N#4": "0.84 -0.13 -0.42", "N#5": "-0.01 0.28 0.96"}, "changes_of_bonds_with_those_moves": {"B#2–N#4": 0.87, "B#2–N#3": 0.88, "B#2–N#5": 1.14}, "by_method_cm⁻¹": {"r²SCAN": 802, "HSE06": 810, "PBEsol": 785, "RPBE": 801}, "methods'_range_as_%_of_their_mean": 3.1}, {"r²SCAN_wavenumber_cm⁻¹": 524, "degeneracy": 1, "lies": "in the gap between the host's phonon bands, from 342 to 538 cm⁻¹", "shares_of_its_kinetic_energy": {"O#1": 0.49, "Ga#8": 0.04}, "moves_for_a_longest_of_1": {"O#1": "0.00 0.37 0.93", "B#2": "0.00 -0.04 -0.09", "N#3": "0.00 -0.11 -0.04", "N#4": "0.00 -0.07 -0.06", "N#5": "0.01 0.09 -0.09", "Ga#6": "0.04 -0.04 -0.07", "Ga#7": "-0.04 -0.04 -0.07", "Ga#8": "0.00 -0.01 -0.14"}, "changes_of_bonds_with_those_moves": {"O#1–Ga#6": -0.56, "O#1–Ga#7": -0.56, "O#1–Ga#8": 1.09}, "direction_of_O#1's_move": "21° from the c axis", "isotopes_in_r²SCAN": [{"change": "¹⁸O in place of ¹⁶O at O#1", "wavenumber_cm⁻¹": 507, "shift_cm⁻¹": -16.3}]}, {"r²SCAN_wavenumber_cm⁻¹": 500, "degeneracy": 1, "lies": "in the gap between the host's phonon bands, from 342 to 538 cm⁻¹", "motion": "It's mostly a motion of other atoms, with under a tenth of its kinetic energy on B#2 and O#1.", "shares_of_its_kinetic_energy": {"N#5": 0.47, "N#4": 0.25, "N#3": 0.09, "O#1": 0.03}, "moves_for_a_longest_of_1": {"O#1": "-0.03 0.04 0.22", "N#3": "0.00 0.42 -0.09", "N#4": "0.00 0.71 -0.17", "N#5": "0.00 -0.95 0.30"}, "changes_of_bonds_with_those_moves": {"O#1–Ga#6": -0.14, "O#1–Ga#8": 0.26}, "isotopes_in_r²SCAN": [{"change": "¹⁸O in place of ¹⁶O at O#1", "wavenumber_cm⁻¹": 497, "shift_cm⁻¹": -2.5}]}, {"r²SCAN_wavenumber_cm⁻¹": 497, "degeneracy": 1, "lies": "in the gap between the host's phonon bands, from 342 to 538 cm⁻¹", "motion": "It's mostly a motion of other atoms, with under a tenth of its kinetic energy on B#2 and O#1.", "shares_of_its_kinetic_energy": {"N#3": 0.49, "N#4": 0.34}, "moves_for_a_longest_of_1": {"O#1": "-0.13 0.00 -0.06", "B#2": "0.06 0.01 0.00", "N#3": "0.05 -0.97 0.22", "N#4": "0.06 0.81 -0.17", "N#5": "-0.04 0.16 -0.04"}, "changes_of_bonds_with_those_moves": {"B#2–N#4": -0.12, "B#2–N#3": 0.16, "O#1–Ga#6": -0.1, "O#1–Ga#7": 0.15}}, {"r²SCAN_wavenumber_cm⁻¹": 434, "degeneracy": 1, "lies": "in the gap between the host's phonon bands, from 342 to 538 cm⁻¹", "shares_of_its_kinetic_energy": {"N#3": 0.26, "N#4": 0.25, "B#2": 0.2, "N#5": 0.12}, "moves_for_a_longest_of_1": {"O#1": "-0.08 -0.01 0.00", "B#2": "-0.98 -0.03 -0.01", "N#3": "-1.00 -0.08 -0.02", "N#4": "-0.98 0.04 0.01", "N#5": "-0.67 -0.02 -0.02"}, "isotopes_in_r²SCAN": [{"change": "¹⁰B in place of ¹¹B at B#2", "wavenumber_cm⁻¹": 438, "shift_cm⁻¹": 3.8}]}, {"r²SCAN_wavenumber_cm⁻¹": 431, "degeneracy": 1, "lies": "in the gap between the host's phonon bands, from 342 to 538 cm⁻¹", "shares_of_its_kinetic_energy": {"B#2": 0.28, "N#5": 0.18, "N#3": 0.17, "N#4": 0.16}, "moves_for_a_longest_of_1": {"O#1": "0.00 -0.08 0.07", "B#2": "0.01 -0.70 0.71", "N#3": "0.04 -0.42 0.54", "N#4": "-0.03 -0.41 0.54", "N#5": "0.01 -0.45 0.56", "Ga#8": "0.00 -0.02 -0.05"}, "changes_of_bonds_with_those_moves": {"O#1–Ga#8": 0.12}, "direction_of_B#2's_move": "45° from the c axis", "isotopes_in_r²SCAN": [{"change": "¹⁰B in place of ¹¹B at B#2", "wavenumber_cm⁻¹": 436, "shift_cm⁻¹": 5.4}]}, {"r²SCAN_wavenumber_cm⁻¹": 414, "degeneracy": 1, "lies": "in the gap between the host's phonon bands, from 342 to 538 cm⁻¹", "shares_of_its_kinetic_energy": {"N#5": 0.29, "B#2": 0.21, "N#3": 0.16, "N#4": 0.16}, "moves_for_a_longest_of_1": {"O#1": "-0.01 -0.14 0.00", "B#2": "0.02 -0.79 -0.55", "N#3": "-0.05 -0.54 -0.52", "N#4": "0.09 -0.50 -0.53", "N#5": "0.01 -0.78 -0.63", "Ga#6": "-0.05 0.03 0.01", "Ga#7": "0.05 0.03 0.01"}, "changes_of_bonds_with_those_moves": {"O#1–Ga#6": 0.1, "O#1–Ga#7": 0.12}, "direction_of_B#2's_move": "55° from the c axis", "isotopes_in_r²SCAN": [{"change": "¹⁰B in place of ¹¹B at B#2", "wavenumber_cm⁻¹": 418, "shift_cm⁻¹": 3.9}]}, {"r²SCAN_wavenumber_cm⁻¹": 353, "degeneracy": 1, "lies": "in the gap between the host's phonon bands, from 342 to 538 cm⁻¹", "shares_of_its_kinetic_energy": {"O#1": 0.38, "Ga#6": 0.1, "Ga#8": 0.09, "Ga#7": 0.09}, "moves_for_a_longest_of_1": {"O#1": "0.00 -0.94 0.33", "B#2": "0.00 0.26 -0.04", "N#5": "0.00 0.11 0.05", "Ga#6": "-0.12 0.22 0.00", "Ga#7": "0.14 0.19 -0.01", "Ga#8": "0.01 0.11 -0.21"}, "changes_of_bonds_with_those_moves": {"O#1–Ga#6": 0.45, "O#1–Ga#7": 0.45, "O#1–Ga#8": 0.45}, "direction_of_O#1's_move": "71° from the c axis", "isotopes_in_r²SCAN": [{"change": "¹⁸O in place of ¹⁶O at O#1", "no_value": "It then mixes with other modes, or no longer counts as local."}]}], "light_atoms_in_r²SCAN": [{"atom": "B#2", "neighbours_Å": {"N#4": 1.529, "N#3": 1.529, "N#5": 1.538}, "principal_axes": [{"axis": "-1.00 0.01 0.02", "force_constant_eV/Å²": 26.5, "own_wavenumber_cm⁻¹": 810, "quartiles_cm⁻¹": [500, 930, 930]}, {"axis": "0.02 0.33 0.94", "force_constant_eV/Å²": 25.4, "own_wavenumber_cm⁻¹": 791, "quartiles_cm⁻¹": [520, 910, 910]}, {"axis": "0.00 -0.94 0.33", "force_constant_eV/Å²": 15.7, "own_wavenumber_cm⁻¹": 622, "quartiles_cm⁻¹": [430, 690, 750]}]}, {"atom": "O#1", "neighbours_Å": {"Ga#6": 1.926, "Ga#7": 1.927, "Ga#8": 1.933}, "principal_axes": [{"axis": "-1.00 0.00 0.01", "force_constant_eV/Å²": 17.5, "own_wavenumber_cm⁻¹": 546, "quartiles_cm⁻¹": [540, 540, 570]}, {"axis": "0.01 0.34 0.94", "force_constant_eV/Å²": 16.8, "own_wavenumber_cm⁻¹": 535, "quartiles_cm⁻¹": [520, 520, 560]}, {"axis": "0.00 0.94 -0.34", "force_constant_eV/Å²": 6.08, "own_wavenumber_cm⁻¹": 321, "quartiles_cm⁻¹": [250, 330, 350]}]}], "bonds_by_method_Å": {"mean from B#2 to N#4, N#3 and N#5": {"r²SCAN": 1.532, "HSE06": 1.531, "PBEsol": 1.534, "RPBE": 1.53}, "mean from O#1 to Ga#6, Ga#7 and Ga#8": {"r²SCAN": 1.929, "HSE06": 1.925, "PBEsol": 1.934, "RPBE": 1.945}}, "host_crystal": {"primitive_cell_Å": ["3.1839 0.0000 0.0000", "-1.5920 2.7574 0.0000", "0.0000 0.0000 5.1846"], "supercell_matrices": {"72 sites": [[-2, 1, 1], [2, -1, 1], [3, 3, 1]]}}, "run_times": ["r²SCAN relaxation, force constants and local modes, in VASP, in the small cell (72 atoms): 5,203 s on 16 vCPUs (AMD EPYC).", "HSE06 relaxation and displacements, in VASP, in the small cell (72 atoms): 2,305 s on 32 vCPUs (AMD EPYC).", "PBEsol relaxation and displacements, in VASP, in the small cell (72 atoms): 764 s on 16 vCPUs (AMD EPYC).", "RPBE relaxation and displacements, in VASP, in the small cell (72 atoms): 475 s on 16 vCPUs (Intel Xeon).", "r²SCAN single point at another spin, in VASP, in the small cell (72 atoms): 161 s on 16 vCPUs (AMD EPYC)."]}